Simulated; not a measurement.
{"material": "amorphous Al₅₀Si₅₀ oxide", "family": "silicate, aluminate and oxynitride glasses", "design": {"Al": 50, "Mg": 0, "Sr": 0, "La": 0, "Y": 0, "Sc": 0, "Ta": 0, "Ti": 0, "nitrogen": 0}, "nominal_atomic_percent": {"Al": 18.18, "Si": 18.18, "O": 63.64}, "method": "One small cell of this glass, which a learned potential quenched from the melt. r²SCAN in the DFT code relaxed the atoms without spin, in a cell whose volume the potential had set, and HSE06 was run on the result. A gap lies between a cell's highest filled and lowest empty levels at Γ, so tail and defect states count. The formation energy is from the elements' crystals and O₂ and N₂ molecules, with no correction. The quench is many orders of magnitude faster than any real melt's, and the glass has no hydrogen or pores, so a deposited film may be denser or lighter. This composition may crystallise or unmix when it is really melted.", "check_against_measurements": "None of these values has been checked against measurements.", "atoms_in_the_cell": {"Al": 14, "O": 49, "Si": 14}, "shows_crystalline_order": false, "formation_energy_ev_per_atom": -2.979, "r2scan_gap_ev": 4.717, "hse06_gap_ev": 5.833, "relaxation": {"converged": true, "steps": 5, "energy_change_ev": -0.079, "largest_force_left_ev_per_angstrom": 0.032}, "structure_from_the_learned_potential": {"cubic_cell_side_angstrom": 10.157, "positions_angstrom": {"Al": [[7.414, 7.006, 0.199], [5.832, 3.697, 6.946], [2.464, 0.516, 8.825], [8.154, 2.138, 8.17], [1.238, 7.119, 5.105], [8.447, 7.327, 5.284], [2.581, 7.064, 0.736], [6.222, 1.564, 0.678], [2.948, 1.986, 3.552], [4.953, 8.885, 9.726], [7.943, 9.916, 0.228], [1.352, 9.992, 3.486], [4.984, 0.543, 7.042], [9.848, 6.872, 2.415]], "O": [[2.16, 3.441, 3.139], [9.844, 7.192, 4.168], [0.25, 5.096, 2.48], [1.041, 7.752, 1.488], [7.603, 0.836, 1.729], [9.772, 2.466, 8.558], [1.91, 9.747, 0.031], [8.33, 5.905, 6.262], [8.551, 0.368, 4.242], [2.141, 6.86, 9.26], [6.989, 7.677, 4.414], [9.483, 9.331, 10.029], [6.159, 5.885, 0.614], [8.16, 4.251, 1.337], [2.766, 5.618, 1.639], [4.247, 10.15, 8.619], [7.154, 2.438, 3.797], [5.948, 4.513, 2.841], [0.509, 3.517, 0.541], [4.881, 7.596, 8.567], [5.048, 0.304, 1.082], [3.816, 0.142, 5.822], [1.694, 8.888, 4.879], [3.902, 8.311, 1.073], [8.71, 8.798, 6.186], [4.801, 7.565, 5.898], [5.951, 5.535, 7.38], [8.085, 6.29, 8.9], [5.369, 2.148, 7.418], [6.71, 8.678, 10.137], [0.236, 10.013, 2.219], [7.502, 3.795, 7.737], [2.105, 6.0, 4.122], [8.495, 7.226, 1.507], [1.147, 6.728, 6.761], [8.085, 1.229, 6.726], [1.734, 1.159, 4.678], [5.863, 3.204, 0.613], [4.918, 8.987, 3.506], [1.664, 0.088, 7.313], [2.202, 2.196, 9.128], [5.555, 3.952, 5.303], [1.262, 4.545, 8.331], [7.299, 1.157, 9.442], [6.272, 9.811, 5.789], [2.92, 0.272, 2.69], [9.505, 2.482, 2.718], [3.454, 5.707, 7.311], [4.628, 2.218, 3.519]], "Si": [[1.985, 5.001, 2.882], [7.991, 10.149, 5.761], [5.768, 3.287, 3.882], [4.732, 6.683, 7.288], [7.651, 5.473, 7.625], [8.252, 1.499, 3.116], [2.232, 0.032, 5.85], [5.69, 8.471, 4.859], [4.224, 9.555, 2.16], [0.925, 3.162, 9.137], [0.609, 9.266, 0.809], [1.938, 5.975, 7.944], [9.642, 3.776, 1.733], [6.503, 4.507, 1.322]]}}, "structure_relaxed_by_dft": {"cubic_cell_side_angstrom": 10.157, "positions_angstrom": {"Al": [[7.425, 6.989, 0.207], [5.842, 3.708, 6.96], [2.459, 0.511, 8.832], [8.158, 2.153, 8.156], [1.25, 7.091, 5.105], [8.45, 7.336, 5.294], [2.584, 7.031, 0.729], [6.215, 1.583, 0.672], [2.968, 1.978, 3.57], [4.964, 8.886, 9.712], [7.945, 9.923, 0.229], [1.368, 9.974, 3.494], [4.99, 0.566, 7.031], [9.85, 6.851, 2.425]], "O": [[2.182, 3.43, 3.149], [9.853, 7.197, 4.178], [0.254, 5.086, 2.488], [1.05, 7.728, 1.487], [7.588, 0.845, 1.729], [9.781, 2.434, 8.553], [1.909, 9.739, 0.04], [8.34, 5.912, 6.266], [8.502, 0.384, 4.232], [2.154, 6.865, 9.248], [6.986, 7.667, 4.423], [9.488, 9.338, 10.039], [6.151, 5.885, 0.609], [8.135, 4.26, 1.367], [2.765, 5.564, 1.602], [4.244, 10.147, 8.605], [7.154, 2.501, 3.765], [5.884, 4.556, 2.85], [0.484, 3.531, 0.521], [4.9, 7.604, 8.548], [5.053, 0.292, 1.066], [3.801, 0.22, 5.822], [1.721, 8.878, 4.888], [3.915, 8.296, 1.065], [8.718, 8.819, 6.178], [4.782, 7.567, 5.892], [5.957, 5.542, 7.382], [8.104, 6.299, 8.903], [5.379, 2.16, 7.437], [6.725, 8.67, 10.131], [0.249, 9.977, 2.234], [7.511, 3.811, 7.74], [2.12, 6.003, 4.094], [8.492, 7.212, 1.531], [1.145, 6.724, 6.763], [8.061, 1.245, 6.707], [1.722, 1.145, 4.675], [5.849, 3.214, 0.636], [4.929, 8.976, 3.501], [1.647, 0.075, 7.322], [2.207, 2.192, 9.129], [5.554, 3.968, 5.32], [1.26, 4.539, 8.326], [7.295, 1.161, 9.442], [6.259, 9.795, 5.808], [2.936, 0.261, 2.682], [9.503, 2.464, 2.687], [3.452, 5.7, 7.302], [4.64, 2.219, 3.553]], "Si": [[1.992, 4.983, 2.867], [7.978, 0.002, 5.755], [5.762, 3.329, 3.893], [4.732, 6.679, 7.283], [7.665, 5.485, 7.632], [8.231, 1.525, 3.109], [2.225, 0.035, 5.868], [5.688, 8.454, 4.861], [4.239, 9.539, 2.15], [0.924, 3.158, 9.13], [0.613, 9.245, 0.817], [1.94, 5.959, 7.94], [9.628, 3.779, 1.722], [6.475, 4.522, 1.345]]}}, "run_times": ["a learned potential's quench at 7 K/ps in LAMMPS, 4 melts to a run, 4 runs (399 to 404 atoms): 4,184 to 4,229 s each on 4 vCPUs (AMD EPYC).", "a learned potential's quench of 6 small cells in LAMMPS (77 atoms): 222 s on 4 vCPUs (AMD EPYC).", "r²SCAN relaxation, 6 runs (77 atoms): 13 to 44 s each on 16 vCPUs (AMD EPYC).", "r²SCAN single point, 6 runs (77 atoms): 6 to 14 s each on 16 vCPUs (AMD EPYC, Intel Xeon).", "HSE06 single point, 6 runs (77 atoms): 20 to 66 s each on 16 vCPUs (AMD EPYC)."]}